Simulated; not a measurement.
{"material": "P4₂/nmc ZrO₂(001) on Cmc2₁ SrBi₂Ta₂O₉(100)", "family": "junctions of semiconductors and insulators", "design": {"substrate": "SrBi2Ta2O9", "film": "ZrO2 P4_2/nmc", "fit": 1}, "method": "One abrupt interface between two stoichiometric slabs in vacuum, at 0 K, with the film strained to the substrate. Indices are on the axes of each space group's standard setting. Each crystal was relaxed beforehand in r²SCAN+rVV10 in VASP. The learned potential PET-MAD ranked its faces and endings, and with D3 chose the arrangement, and but for magnetic metals and some other magnets set the film's thinning and inner displacements and each slab's far face, which DFT holds as they are. r²SCAN+rVV10 in our DFT code (PAW, 480 eV, dipole correction) relaxed up to 6 Å on each side of the interface, and the same atoms of each slab alone, for up to three pairs of endings. The values are those of the pair with the highest work of separation less the cost of its two cuts, which is the potential's less what the bare slabs gain in DFT. A further search with PET-MAD and D3 then tried the film's other turns and mirror images, with the endings that had ranked first. The best placing of each was relaxed in the same way. They're ranked against single points of the first search's leading pair on that build, whose relaxed bare substrate they use where they share it. Another orientation is ranked by its joined cell's energy, as far as that holds with and without the change in the bare film's. A lead of under 0.05 J/m² counts as a tie, or under 0.2 where a cell has rearranged. Band edges are those of the unstrained bulk crystals in HSE06, plus any spin–orbit shift, lined up by the atoms' potentials in each slab's middle, and followed to the interface along any field there. The spin–orbit shifts of SrBi₂Ta₂O₉ are HSE06's own, on that build. They're how far the whole zone's edges move, against the mean potential, when the coupling is turned on. The spin–orbit shifts of ZrO₂ are from r²SCAN in VASP.", "check_against_measurements": {"summary": "The valence offsets were compared with published measurements on 103 pairs, whatever face was measured, and the conduction offsets on 40, many of them derived from measured gaps. They were 0.91 and 0.93 eV off (root mean square). Half of the valence offsets were within 0.38 eV, but 19 missed by over 1 eV, and the worst by 3.9 eV. Sorted afterwards, those with a face that is said to be made neutral by a partly filled plane, or with a warning of a field, did no better than predicting no change, and those with a gap of over 6 eV were about 1.2 eV off. The work and the dipole are unchecked. About a fifth of the library was added after this comparison: most of its magnets, ordered alloys and semimetals, every crystal of over 24 atoms, and those with Pr, Nd or a noble gas.", "properties": {"valence offset": {"bar": "missed, with a mean error in a change of 0.92 eV, against a bar of 0.35 and 1.76 for predicting no change", "least_change_taken_as_resolved": "0.95 eV"}, "conduction offset": {"bar": "missed, with a mean error in a change of 0.70 eV, against a bar of 0.35 and 1.42 for predicting no change", "least_change_taken_as_resolved": "0.95 eV"}}}, "known_limit": "Our DFT code often warns that a k-mesh, which is shifted off Γ, lacks the crystal's symmetry. For 107 bulk crystals with that warning, the HSE06 gaps were within 0.1 eV of VASP's. Its effect on the slabs is untested.", "warnings": ["Only those faces of SrBi₂Ta₂O₉ that have small cells were tried, so it may have one of lower energy.", "Nothing tests how far the two crystals would react in time, or whether this interface could be grown. Other faces, endings or oxygen contents can give very different values."], "caution": "Some of these results are doubtful; see the notes after them.", "substrate": {"formula": "SrBi2Ta2O9", "space_group": "Cmc2_1", "lattice_lengths_A": [24.755, 5.533, 5.518], "face": "(100)", "cells_in_the_ending": 1, "outer_planes_before_relaxing": "O₂, Bi₂ at 1.3 Å, O₂ at 2.3 Å (the cut goes through a plane of O₄, and leaves it partly filled, with O₂)", "on_the_relaxed_bare_face": "each element's outermost atom lies at a depth of 0.0 Å for O, 1.1 Å for Bi, 4.2 Å for Ta and 6.3 Å for Sr", "hse06_gap_eV": 3.74, "r2scan_rvv10_gap_without_spin_orbit_coupling_eV": 2.91, "spin_orbit_coupling_included": true, "bare_ionisation_energy_eV": null, "bare_electron_affinity_eV": null}, "film": {"formula": "ZrO2", "space_group": "P4_2/nmc", "lattice_lengths_A": [3.596, 3.596, 5.201], "face": "(001)", "cells_in_the_ending": 1, "outer_planes_before_relaxing": "O, Zr at 1.0 Å, O at 2.1 Å, O at 2.6 Å", "on_the_relaxed_bare_face": "each element's outermost atom lies at a depth of 0.0 Å for O and 1.0 Å for Zr", "note": "The lattice lengths are the unstrained crystal's, and the bare levels the strained film's.", "hse06_gap_eV": 5.69, "r2scan_rvv10_gap_without_spin_orbit_coupling_eV": 4.58, "spin_orbit_coupling_included": true, "bare_ionisation_energy_eV": 8.95, "bare_electron_affinity_eV": 3.26}, "fit": "5 cells of ZrO₂(001) on 2 of SrBi₂Ta₂O₉(100), with [1-20] along [01-1], in 61.1 Å² and 217 atoms; the film is strained by −2.7% and −2.9% in the plane and +1.4% along its normal", "values": {"valence_offset_eV": -0.22, "conduction_offset_eV": 1.73, "work_of_separation_J_per_m2": null, "shortest_distance_across_A": 2.09, "interface_dipole_eV": null, "alignment": "straddling (type I), with the lower conduction edge in SrBi₂Ta₂O₉ and the higher valence edge in SrBi₂Ta₂O₉"}, "standard_errors": {}, "definitions": {"valence_offset_eV": "The film's valence edge less the substrate's.", "conduction_offset_eV": "The film's conduction edge less the substrate's.", "work_of_separation_J_per_m2": "The energy to part the interface into two relaxed slabs, with the film still strained.", "shortest_distance_across_A": "The shortest distance between an atom of the substrate and one of the film.", "interface_dipole_eV": "How far joining raises the film's levels against the substrate's, from where a common vacuum level puts them."}, "search": ["SrBi₂Ta₂O₉ ends, before relaxing and in one cell of its face, in O₂, Bi₂ at 1.3 Å, O₂ at 2.3 Å (the cut goes through a plane of O₄, and leaves it partly filled, with O₂)", "ZrO₂ ends, before relaxing and in one cell of its face, in O, Zr at 1.0 Å, O at 2.1 Å, O at 2.6 Å"], "other_endings": null, "bonding": "shortest distance across 2.09 Å (Zr–O, the film's atom first); contacts within 1.17 times their covalent radii and 0.7 Å of both atoms' shortest: Zr–O 13.1 per nm² at 2.09–2.69 Å, O–Bi 8.2 per nm² at 2.18–2.26 Å", "structure": {"cell_A": [[5.518, 5.533, 0.0], [-5.518, 5.533, 0.0], [0.0, 0.0, 57.6]], "symbols": "O O Bi Bi O O Ta Ta O O O O Sr Sr O O O O O O Ta Ta O O Bi Bi O O O O Bi Bi O O Ta Ta O O O O Sr Sr O O O O Ta Ta O O O O Bi Bi O O O O Bi Bi O O Ta Ta O O O O Sr Sr O O O O O O Ta Ta O O Bi Bi O O O O Bi Bi O O Ta Ta O O O O Sr Sr O O O O Ta Ta O O O O Bi Bi O O O Zr O O Zr O O Zr O O Zr O O Zr O O Zr O O Zr O O Zr O O Zr O O Zr O O Zr O O Zr O O Zr O O Zr O O Zr O O Zr O O Zr O O Zr O O Zr O O Zr O O Zr O O Zr O O Zr O O Zr O O Zr O O Zr O O Zr O O Zr O O Zr O O Zr O O Zr O O Zr O O Zr O O Zr O O Zr O", "substrate_atoms": 112, "positions_from_the_learned_potential_A": [[-4.12, 5.88, 7.07], [4.15, 5.21, 7.07], [-0.22, 6.48, 8.18], [2.54, 4.6, 8.17], [-2.65, 6.31, 9.48], [0.11, 4.76, 9.48], [-2.68, 6.89, 11.28], [0.07, 4.18, 11.28], [-1.22, 8.24, 11.22], [1.53, 2.82, 11.23], [-4.07, 5.57, 11.74], [4.2, 5.49, 11.74], [2.79, 4.14, 13.36], [0.03, 1.39, 13.36], [0.13, 3.92, 13.36], [-2.63, 7.14, 13.36], [4.17, 5.45, 15.07], [-4.11, 5.62, 15.07], [1.6, 2.88, 15.46], [-1.15, 8.18, 15.46], [0.07, 4.16, 15.46], [-2.69, 6.91, 15.46], [0.15, 4.5, 17.31], [-2.61, 6.57, 17.31], [2.55, 4.32, 18.31], [-0.21, 6.75, 18.31], [1.3, 2.82, 19.52], [-1.46, 8.25, 19.52], [4.06, 5.48, 19.58], [-4.22, 5.59, 19.58], [-0.21, 9.52, 20.79], [-2.97, 7.08, 20.79], [2.91, 3.8, 21.79], [0.15, 1.73, 21.79], [2.83, 4.14, 23.64], [0.07, 1.39, 23.64], [4.36, 5.42, 23.64], [-3.91, 5.65, 23.64], [1.41, 2.85, 24.03], [-1.35, 8.22, 24.03], [-2.73, 6.91, 25.74], [0.03, 4.16, 25.74], [0.13, 1.16, 25.74], [2.89, 4.38, 25.74], [-1.31, 8.25, 27.39], [1.4, 2.81, 27.46], [0.05, 1.36, 27.81], [2.82, 4.11, 27.85], [-3.99, 5.6, 27.72], [4.29, 5.44, 27.81], [0.04, 1.47, 29.71], [2.9, 3.62, 29.66], [-2.19, 7.03, 30.8], [-0.63, 10.3, 30.91], [3.21, 5.15, 32.12], [1.68, 2.35, 31.92], [1.39, 5.88, 7.07], [-1.36, 5.21, 7.07], [-0.22, 0.95, 8.18], [-2.98, 4.6, 8.17], [2.87, 6.31, 9.48], [0.11, 10.29, 9.48], [2.83, 6.89, 11.28], [0.07, 9.71, 11.28], [-1.22, 2.71, 11.22], [1.53, 8.35, 11.23], [1.44, 5.57, 11.74], [-1.31, 5.49, 11.74], [-2.73, 4.14, 13.36], [0.03, 6.92, 13.36], [0.13, 9.46, 13.36], [2.89, 7.14, 13.36], [-1.35, 5.45, 15.07], [1.41, 5.62, 15.07], [1.6, 8.42, 15.46], [-1.15, 2.65, 15.46], [0.07, 9.69, 15.46], [2.83, 6.91, 15.46], [0.15, 10.03, 17.31], [2.91, 6.57, 17.31], [-2.97, 4.32, 18.31], [-0.21, 1.22, 18.31], [1.3, 8.35, 19.52], [-1.46, 2.71, 19.52], [-1.46, 5.48, 19.58], [1.3, 5.59, 19.58], [-0.21, 3.98, 20.79], [2.55, 7.08, 20.79], [-2.61, 3.8, 21.79], [0.15, 7.27, 21.79], [-2.69, 4.14, 23.64], [0.07, 6.93, 23.64], [-1.15, 5.42, 23.64], [1.6, 5.65, 23.64], [1.41, 8.38, 24.03], [-1.35, 2.68, 24.03], [2.79, 6.91, 25.74], [0.03, 9.69, 25.74], [0.13, 6.69, 25.74], [-2.63, 4.38, 25.74], [-1.33, 2.72, 27.48], [1.47, 8.34, 27.52], [0.1, 6.95, 27.87], [-2.66, 4.2, 27.82], [1.54, 5.58, 27.87], [-1.2, 5.51, 27.75], [-0.0, 7.3, 29.72], [-2.58, 4.17, 29.69], [2.23, 7.94, 30.85], [0.26, 3.46, 30.76], [-1.42, 2.91, 32.04], [1.09, 9.38, 31.95], [3.0, 5.32, 50.53], [2.45, 3.65, 49.54], [0.8, 4.21, 48.55], [3.0, 5.32, 47.86], [1.34, 5.86, 46.85], [0.8, 4.2, 45.81], [3.01, 5.3, 45.24], [2.45, 3.64, 44.2], [0.8, 4.2, 43.13], [3.01, 5.3, 42.63], [1.35, 5.85, 41.56], [0.8, 4.2, 40.49], [3.01, 5.3, 39.99], [2.45, 3.64, 38.92], [0.81, 4.19, 37.86], [3.01, 5.32, 37.36], [1.34, 5.82, 36.28], [0.74, 4.16, 35.2], [2.96, 5.33, 34.76], [2.43, 3.76, 33.46], [0.69, 4.57, 32.63], [1.89, 2.0, 50.53], [-4.17, 5.87, 49.54], [-0.31, 0.89, 48.55], [1.9, 2.0, 47.86], [0.24, 2.54, 46.85], [-0.31, 0.88, 45.81], [1.9, 1.98, 45.24], [-4.17, 5.85, 44.2], [-0.3, 0.88, 43.13], [1.9, 1.98, 42.63], [0.25, 2.54, 41.56], [-0.3, 0.88, 40.49], [1.9, 1.98, 39.99], [-4.17, 5.85, 38.92], [-0.3, 0.89, 37.85], [1.92, 1.98, 37.31], [0.24, 2.52, 36.3], [-0.26, 0.88, 35.18], [1.99, 2.04, 34.62], [-3.99, 5.89, 33.65], [-0.12, 0.58, 32.56], [0.79, 9.74, 50.53], [0.24, 8.08, 49.54], [-1.41, 8.64, 48.55], [0.8, 9.74, 47.86], [4.65, 4.75, 46.85], [-1.41, 8.62, 45.81], [0.8, 9.73, 45.24], [0.25, 8.07, 44.2], [-1.41, 8.62, 43.13], [0.8, 9.73, 42.63], [4.66, 4.75, 41.56], [-1.41, 8.62, 40.49], [0.8, 9.73, 39.99], [0.25, 8.07, 38.92], [-1.42, 8.62, 37.83], [0.77, 9.74, 37.36], [4.65, 4.77, 36.28], [-1.35, 8.68, 35.14], [0.88, 9.79, 34.67], [0.33, 8.11, 33.74], [-1.31, 8.27, 32.36], [-0.31, 6.42, 50.53], [-0.86, 4.76, 49.54], [-2.51, 5.32, 48.55], [-0.31, 6.42, 47.86], [-1.97, 6.96, 46.85], [-2.51, 5.3, 45.81], [-0.3, 6.41, 45.24], [-0.86, 4.75, 44.2], [-2.51, 5.3, 43.13], [-0.3, 6.41, 42.63], [-1.96, 6.96, 41.56], [-2.51, 5.3, 40.49], [-0.3, 6.41, 39.99], [-0.86, 4.75, 38.92], [-2.52, 5.29, 37.88], [-0.31, 6.41, 37.34], [-1.92, 7.02, 36.23], [-2.49, 5.3, 35.26], [-0.37, 6.4, 34.64], [-0.94, 4.65, 33.78], [-2.28, 5.62, 32.56], [-1.42, 3.1, 50.53], [3.55, 6.97, 49.54], [1.9, 7.53, 48.55], [-1.41, 3.1, 47.86], [-3.07, 3.64, 46.85], [1.9, 7.52, 45.81], [-1.41, 3.09, 45.24], [3.56, 6.96, 44.2], [1.9, 7.52, 43.13], [-1.41, 3.09, 42.63], [-3.06, 3.64, 41.56], [1.9, 7.52, 40.49], [-1.41, 3.09, 39.99], [3.56, 6.96, 38.92], [1.91, 7.54, 37.91], [-1.39, 3.1, 37.36], [-3.08, 3.63, 36.34], [1.68, 7.57, 35.39], [-1.53, 2.98, 34.75], [3.75, 6.79, 33.57], [1.86, 7.16, 32.87]], "relaxed_positions_A": [[-4.12, 5.88, 7.07], [4.15, 5.21, 7.07], [-0.22, 6.48, 8.18], [2.54, 4.6, 8.17], [-2.65, 6.31, 9.48], [0.11, 4.76, 9.48], [-2.68, 6.89, 11.28], [0.07, 4.18, 11.28], [-1.22, 8.24, 11.22], [1.53, 2.82, 11.23], [-4.07, 5.57, 11.74], [4.2, 5.49, 11.74], [2.79, 4.14, 13.36], [0.03, 1.39, 13.36], [0.13, 3.92, 13.36], [-2.63, 7.14, 13.36], [4.17, 5.45, 15.07], [-4.11, 5.62, 15.07], [1.6, 2.88, 15.46], [-1.15, 8.18, 15.46], [0.07, 4.16, 15.46], [-2.69, 6.91, 15.46], [0.15, 4.5, 17.31], [-2.61, 6.57, 17.31], [2.55, 4.32, 18.31], [-0.21, 6.75, 18.31], [1.3, 2.82, 19.52], [-1.46, 8.25, 19.52], [4.06, 5.48, 19.58], [-4.22, 5.59, 19.58], [-0.21, 9.52, 20.79], [-2.97, 7.08, 20.79], [2.91, 3.8, 21.79], [0.15, 1.73, 21.79], [2.83, 4.14, 23.64], [0.07, 1.39, 23.64], [4.36, 5.42, 23.64], [-3.91, 5.65, 23.64], [1.41, 2.85, 24.03], [-1.35, 8.22, 24.03], [-2.73, 6.91, 25.74], [0.03, 4.16, 25.74], [0.13, 1.16, 25.74], [2.89, 4.38, 25.74], [-1.32, 8.24, 27.4], [1.39, 2.82, 27.47], [0.06, 1.36, 27.81], [2.83, 4.1, 27.84], [-3.97, 5.62, 27.73], [4.3, 5.43, 27.82], [0.05, 1.48, 29.71], [2.9, 3.61, 29.66], [-2.19, 7.03, 30.79], [-0.63, 10.29, 30.91], [3.21, 5.14, 32.13], [1.68, 2.34, 31.92], [1.39, 5.88, 7.07], [-1.36, 5.21, 7.07], [-0.22, 0.95, 8.18], [-2.98, 4.6, 8.17], [2.87, 6.31, 9.48], [0.11, 10.29, 9.48], [2.83, 6.89, 11.28], [0.07, 9.71, 11.28], [-1.22, 2.71, 11.22], [1.53, 8.35, 11.23], [1.44, 5.57, 11.74], [-1.31, 5.49, 11.74], [-2.73, 4.14, 13.36], [0.03, 6.92, 13.36], [0.13, 9.46, 13.36], [2.89, 7.14, 13.36], [-1.35, 5.45, 15.07], [1.41, 5.62, 15.07], [1.6, 8.42, 15.46], [-1.15, 2.65, 15.46], [0.07, 9.69, 15.46], [2.83, 6.91, 15.46], [0.15, 10.03, 17.31], [2.91, 6.57, 17.31], [-2.97, 4.32, 18.31], [-0.21, 1.22, 18.31], [1.3, 8.35, 19.52], [-1.46, 2.71, 19.52], [-1.46, 5.48, 19.58], [1.3, 5.59, 19.58], [-0.21, 3.98, 20.79], [2.55, 7.08, 20.79], [-2.61, 3.8, 21.79], [0.15, 7.27, 21.79], [-2.69, 4.14, 23.64], [0.07, 6.93, 23.64], [-1.15, 5.42, 23.64], [1.6, 5.65, 23.64], [1.41, 8.38, 24.03], [-1.35, 2.68, 24.03], [2.79, 6.91, 25.74], [0.03, 9.69, 25.74], [0.13, 6.69, 25.74], [-2.63, 4.38, 25.74], [-1.33, 2.72, 27.49], [1.47, 8.36, 27.52], [0.1, 6.95, 27.86], [-2.65, 4.2, 27.82], [1.55, 5.59, 27.88], [-1.19, 5.5, 27.76], [0.01, 7.31, 29.72], [-2.58, 4.16, 29.69], [2.22, 7.94, 30.84], [0.26, 3.45, 30.76], [-1.42, 2.91, 32.05], [1.08, 9.37, 31.96], [2.99, 5.31, 50.52], [2.45, 3.65, 49.53], [0.79, 4.21, 48.54], [3.0, 5.31, 47.86], [1.34, 5.86, 46.85], [0.79, 4.19, 45.81], [3.0, 5.3, 45.24], [2.45, 3.64, 44.2], [0.8, 4.19, 43.13], [3.0, 5.3, 42.63], [1.35, 5.85, 41.56], [0.8, 4.19, 40.49], [3.0, 5.3, 39.99], [2.45, 3.64, 38.92], [0.8, 4.18, 37.85], [3.0, 5.31, 37.36], [1.33, 5.82, 36.27], [0.74, 4.15, 35.19], [2.96, 5.32, 34.76], [2.42, 3.76, 33.47], [0.69, 4.56, 32.64], [1.89, 1.99, 50.52], [-4.18, 5.86, 49.53], [-0.31, 0.89, 48.54], [1.9, 1.99, 47.86], [0.24, 2.54, 46.85], [-0.31, 0.87, 45.81], [1.9, 1.98, 45.24], [-4.17, 5.85, 44.2], [-0.31, 0.87, 43.13], [1.9, 1.98, 42.63], [0.24, 2.53, 41.56], [-0.31, 0.87, 40.49], [1.9, 1.98, 39.99], [-4.17, 5.85, 38.92], [-0.3, 0.88, 37.84], [1.91, 1.97, 37.31], [0.24, 2.51, 36.3], [-0.25, 0.87, 35.17], [2.0, 2.03, 34.62], [-4.0, 5.89, 33.64], [-0.13, 0.59, 32.56], [0.78, 9.74, 50.52], [0.24, 8.08, 49.53], [-1.41, 8.63, 48.54], [0.79, 9.74, 47.86], [4.65, 4.75, 46.85], [-1.41, 8.62, 45.81], [0.8, 9.73, 45.24], [0.24, 8.07, 44.2], [-1.41, 8.62, 43.13], [0.8, 9.73, 42.63], [4.66, 4.75, 41.56], [-1.41, 8.62, 40.49], [0.8, 9.73, 39.99], [0.24, 8.07, 38.92], [-1.42, 8.62, 37.82], [0.77, 9.74, 37.36], [4.65, 4.77, 36.28], [-1.34, 8.67, 35.14], [0.88, 9.79, 34.67], [0.32, 8.1, 33.73], [-1.31, 8.26, 32.36], [-0.32, 6.42, 50.52], [-0.86, 4.76, 49.53], [-2.52, 5.31, 48.54], [-0.31, 6.42, 47.86], [-1.97, 6.96, 46.85], [-2.52, 5.3, 45.81], [-0.31, 6.41, 45.24], [-0.86, 4.75, 44.2], [-2.52, 5.3, 43.13], [-0.31, 6.41, 42.63], [-1.96, 6.96, 41.56], [-2.52, 5.3, 40.49], [-0.31, 6.41, 39.99], [-0.86, 4.75, 38.92], [-2.52, 5.28, 37.87], [-0.32, 6.4, 37.34], [-1.92, 7.02, 36.23], [-2.5, 5.29, 35.25], [-0.37, 6.39, 34.65], [-0.95, 4.64, 33.77], [-2.28, 5.62, 32.56], [-1.42, 3.1, 50.52], [3.55, 6.97, 49.53], [1.9, 7.53, 48.54], [-1.42, 3.1, 47.86], [-3.08, 3.64, 46.85], [1.9, 7.51, 45.81], [-1.41, 3.09, 45.24], [3.55, 6.96, 44.2], [1.9, 7.51, 43.13], [-1.41, 3.09, 42.63], [-3.07, 3.64, 41.56], [1.9, 7.51, 40.49], [-1.41, 3.09, 39.99], [3.55, 6.96, 38.92], [1.9, 7.53, 37.9], [-1.4, 3.09, 37.37], [-3.08, 3.62, 36.33], [1.7, 7.56, 35.38], [-1.52, 2.97, 34.75], [3.74, 6.79, 33.56], [1.85, 7.15, 32.86]], "largest_force_eV_per_A": 0.017}, "notes_on_the_results": {"warnings": ["SrBi₂Ta₂O₉'s bare levels, and so the dipole, are those of its partly filled plane, and may be far from a real surface's. So may the line-up, where the crystals hardly bond.", "In the slab of ZrO₂, the elements' potentials have shifted from the bulk's by amounts that differ by 0.34 eV, and their mean places its edges.", "The joined cell has rearranged, moving an atom of O in SrBi₂Ta₂O₉ by 2.6 Å, and another search could end elsewhere.", "The crystals have begun to react or mix, and the values include that. These atoms have lost at least half of their shortest bonds to their own crystal, and are bonded to the other: 1 O of SrBi₂Ta₂O₉ (from Bi to Zr).", "The comparison with measurements was made on an earlier build than this pair's runs, and wasn't repeated on theirs.", "The comparison with measurements had no search of the whole zone, and took every spin–orbit shift from r²SCAN, so it doesn't test how the edges of SrBi₂Ta₂O₉ are found here."], "why_null": "Values of bare_ionisation_energy_eV, bare_electron_affinity_eV, work_of_separation_J_per_m2, interface_dipole_eV and other_endings that aren't known to be sound are left out."}, "run_times": ["structure search with the learned potential PET-MAD and D3 (217 atoms): 727 s on 16 vCPUs (AMD EPYC).", "r²SCAN+rVV10 potentials and edges of a bulk crystal in our DFT code, 2 runs (6 to 28 atoms): 4 to 16 s each on 16 vCPUs (AMD EPYC).", "HSE06 band edges of a bulk crystal in our DFT code (28 atoms): 33 s on 60 vCPUs (AMD EPYC).", "HSE06 band edges of a bulk crystal in our DFT code (6 atoms): 6 s on 16 vCPUs (AMD EPYC).", "r²SCAN+rVV10 relaxation of a slab in our DFT code, 3 runs (105 to 217 atoms): 57 to 311 s each on 16 vCPUs (AMD EPYC, Intel Xeon).", "r²SCAN+rVV10 single point of a slab in our DFT code (217 atoms): 272 s on 60 vCPUs (AMD EPYC).", "r²SCAN+rVV10 single point of a slab in our DFT code, 2 runs (105 to 112 atoms): 274 to 349 s each on 16 vCPUs (AMD EPYC).", "structure search with the learned potential PET-MAD and D3 (217 atoms): 639 s on 16 vCPUs (Intel Xeon).", "r²SCAN+rVV10 single point of a slab in our DFT code, 2 runs (217 atoms): 236 to 301 s each on 32 vCPUs (AMD EPYC, Intel Xeon).", "r²SCAN+rVV10 single point of a slab in our DFT code, 3 runs (105 to 112 atoms): 66 to 237 s each on 16 vCPUs (AMD EPYC, Intel Xeon).", "potentials and band edges of a bulk crystal in our DFT code, in r²SCAN+rVV10, 2 runs (6 to 28 atoms): 7 to 16 s each on 16 vCPUs (AMD EPYC).", "r²SCAN+rVV10 relaxation of a slab in our DFT code (217 atoms): 451 s on 32 vCPUs (Intel Xeon).", "r²SCAN+rVV10 relaxation of a slab in our DFT code (105 atoms): 44 s on 16 vCPUs (AMD EPYC).", "HSE06 band edges of SrBi₂Ta₂O₉, at listed points and over the zone, in our DFT code (28 atoms): 77 s on 16 vCPUs (AMD EPYC).", "HSE06 band edges of SrBi₂Ta₂O₉ over the zone, without and with spin–orbit coupling, each started from r²SCAN, in our DFT code (28 atoms): 733 s on 16 vCPUs (Intel Xeon).", "HSE06 band edges of ZrO₂, at listed points and over the zone, in our DFT code (6 atoms): 6 s on 16 vCPUs (Intel Xeon)."]}